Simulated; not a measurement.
{"material": "Pm-3m YMg(100) on P6₃/mmc SrAgP(10-10)", "family": "metals on semiconductors and insulators", "design": {"substrate": "SrAgP", "film": "YMg", "fit": 1}, "method": "One abrupt interface between two stoichiometric slabs in vacuum, at 0 K, with the film strained to the substrate. Each crystal was relaxed beforehand in r²SCAN+rVV10 in VASP. The learned potential PET-MAD ranked its faces and endings, and with D3 chose the arrangement, and but for a ferromagnet set the film's thinning and inner displacements and each slab's far face, which DFT holds as they are. r²SCAN+rVV10 in our DFT code (PAW, 480 eV, dipole correction) relaxed up to 6 Å on each side of the interface, and the same atoms of each slab alone, for up to three pairs of endings. The values are those of the pair with the highest work of separation less what its two cuts cost in the potential. Band edges are those of the unstrained bulk crystals in HSE06, plus any spin–orbit shift from r²SCAN in VASP, lined up by the atoms' potentials in each slab's middle, and followed to the interface along any field there.", "check_against_measurements": {"summary": "The barriers were compared with published measurements on 249 pairs, whatever face was measured and with a pair's two barriers related by its measured gap, and were 0.45 eV off for electrons and 0.53 for holes (root mean square), with the largest misses on wide gaps. Their differences between two substrates under one metal beat predicting none, though for electrons only narrowly without the gaps of over 5 eV, but those between two metals on one substrate didn't: they were 0.44 eV off against 0.38, though 70% of those measured at 0.2 eV or more had the right sign. The works were compared with those of 62 pairs, mostly from liquid drops on ceramics or glass and then raised by 28% (the median by which the solid metals' calculated surface energies exceed their liquids' measured surface tensions), and were 0.76 J/m² too high on average, most of all on nitrides, SiC and diamond, and their differences were worse than predicting none (1.04 against 0.54 J/m²). The dipole is unchecked. Where two metals' barriers were calculated to differ by 0.65 eV or more, the measured difference was typically a third of that, so a ranking of metals is the calculation's, and may not hold in real contacts. The 25 electron barriers that were calculated at 0.6 eV or less, with 1.5 eV or more for holes, were 0.5 eV too low on average. About a fifth of the library was added after this comparison: most of its magnets, ordered alloys and semimetals, every crystal of over 24 atoms, and those with Pr, Nd or a noble gas. Eleven electron barriers with those metals, seven of them Cr's, were then 0.77 eV off, or 0.43 without Cr on BN, which was 2.2 eV too low. Three more were stopped unfinished.", "properties": {"electron barrier": {"bar": "missed, with an error in a change of substrate of 0.63 eV, against a bar of 0.40 and 1.31 for predicting no change", "least_change_taken_as_resolved": "0.65 eV"}, "hole barrier": {"bar": "missed, with an error in a change of substrate of 0.80 eV, against a bar of 0.40 and 1.71 for predicting no change", "least_change_taken_as_resolved": "0.8 eV"}}, "failed": {"a barrier's change between two metals on one substrate": "an error of 0.44 eV, against a bar of 0.40 and 0.38 for predicting no change", "work of separation": "an error in a change of 1.04 J/m², against a bar of 0.45 and 0.54 for predicting no change"}}, "known_limit": "Against measurements of liquid metals on crystals with a gap, this method's works of separation did worse than predicting no change. They are those of ideal, clean faces, and can be many times the measured ones, above all on diamond, SiC and nitrides. Where a line on other endings gives only their values, their warnings weren't printed. Such an ending may have a field, charge in its bands, next to no gap or rearranged atoms, as about half of those in a test of junctions did.", "warnings": ["Nothing tests whether the two crystals would react, or whether this interface could be grown. Other faces, endings or oxygen contents can give very different values."], "caution": "Some of these results are doubtful; see the notes after them.", "substrate": {"formula": "SrAgP", "space_group": "P6_3/mmc", "lattice_lengths_A": [4.394, 4.394, 8.251], "face": "(10-10)", "cells_in_the_ending": 1, "outer_planes_before_relaxing": "Ag, P at 1.3 Å, Sr₂ at 2.5 Å", "hse06_gap_eV": 0.94, "spin_orbit_coupling_included": true, "bare_ionisation_energy_eV": 3.63, "bare_electron_affinity_eV": 2.69}, "film": {"formula": "YMg", "space_group": "Pm-3m", "lattice_lengths_A": [3.802, 3.802, 3.802], "face": "(100)", "cells_in_the_ending": 1, "outer_planes_before_relaxing": "Y, Mg at 1.9 Å", "bare_work_function_eV": 3.02}, "fit": "5 cells of YMg(100) on 2 of SrAgP(10-10), with [02-1] along [0001], in 72.5 Å² and 112 atoms; the film is strained by +3.4% and −3.0% in the plane and +0.1% along its normal", "values": {"electron_barrier_eV": 0.89, "hole_barrier_eV": 0.05, "work_of_separation_J_per_m2": 1.65, "shortest_distance_across_A": 2.68, "interface_dipole_eV": -0.56}, "standard_errors": {"electron_barrier_eV": 0.2, "hole_barrier_eV": 0.2}, "definitions": {"electron_barrier_eV": "The substrate's conduction edge less the Fermi level.", "hole_barrier_eV": "The Fermi level less the substrate's valence edge.", "work_of_separation_J_per_m2": "The energy to part the interface into two relaxed slabs, with the film still strained.", "shortest_distance_across_A": "The shortest distance between an atom of the substrate and one of the film.", "interface_dipole_eV": "How far joining raises the film's levels against the substrate's, from where a common vacuum level puts them.", "standard_errors": "Rough allowances for tied endings, a field in a slab or charge in r²SCAN's bands. They aren't statistical, and leave out the method's own error."}, "search": ["the learned potential PET-MAD, with D3's dispersion, relaxed 32 placings of 2 pairs of endings, and has a work of separation of 1.77 J/m² for this one", "SrAgP ends, before relaxing and in one cell of its face, in Ag, P at 1.3 Å, Sr₂ at 2.5 Å", "YMg ends, before relaxing and in one cell of its face, in Y, Mg at 1.9 Å"], "other_endings": ["in the same DFT with YMg ending in Mg, Y at 1.9 Å, which ranks 0.42 J/m² behind: electron barrier 1.00 eV, hole barrier −0.06 eV, dipole −0.11 eV and work of separation 1.22 J/m²"], "bonding": "shortest distance across 2.68 Å (Y–P, the film's atom first); contacts within 1.17 times their covalent radii and 0.7 Å of both atoms' shortest: Y–P 4.1 per nm² at 2.68–3.06 Å, Y–Ag 11.0 per nm² at 2.82–3.05 Å, Mg–Ag 2.8 per nm² at 3.07 Å", "structure": {"cell_A": [[0.0, 8.251, 0.0], [-8.788, 0.0, 0.0], [0.0, 0.0, 51.84]], "symbols": "Ag P Sr Sr Ag P Ag P Sr Sr Ag P Ag P Sr Sr Ag P Ag P Sr Sr Ag P Ag P Sr Sr Ag P Ag P Sr Sr P Ag Ag P Sr Sr Ag P Ag P Sr Sr Ag P Ag P Sr Sr Ag P Ag P Sr Sr Ag P Ag P Sr Sr Ag P Ag P Sr Sr P Ag Mg Y Mg Y Mg Y Mg Y Mg Y Mg Y Mg Y Mg Y Mg Y Mg Y Mg Y Mg Y Mg Y Mg Y Mg Y Mg Y Mg Y Mg Y Mg Y Mg Y", "substrate_atoms": 72, "positions_from_the_learned_potential_A": [[-2.2, 6.19, 6.73], [-4.39, 6.18, 7.72], [-2.19, 0.01, 9.05], [-2.2, 4.12, 9.04], [-0.0, 6.19, 10.25], [-0.0, 2.06, 10.14], [-2.19, 2.06, 11.51], [-2.2, 6.19, 11.51], [-0.0, 0.0, 12.77], [-0.0, 4.13, 12.77], [-2.2, 6.19, 14.04], [-2.2, 2.06, 14.04], [-4.39, 2.06, 15.31], [-4.39, 6.19, 15.31], [-2.2, 0.0, 16.58], [-2.2, 4.13, 16.58], [-0.0, 6.19, 17.85], [-0.0, 2.06, 17.85], [-2.2, 2.06, 19.12], [-2.2, 6.19, 19.12], [-0.0, 0.0, 20.38], [-0.0, 4.13, 20.38], [-2.2, 6.19, 21.65], [-2.2, 2.06, 21.65], [-4.39, 2.06, 22.92], [-4.39, 6.19, 22.92], [-2.2, 0.0, 24.19], [-2.2, 4.13, 24.19], [-8.78, 6.14, 25.45], [-8.79, 2.08, 25.46], [-2.19, 2.06, 26.69], [-2.2, 6.19, 26.78], [-4.33, 8.24, 28.06], [-4.41, 4.21, 27.86], [-2.2, 2.06, 29.18], [-4.59, 2.87, 30.62], [-6.59, 6.19, 6.73], [-8.79, 6.18, 7.72], [-6.59, 0.01, 9.05], [-6.59, 4.12, 9.04], [-4.4, 6.19, 10.25], [-4.39, 2.06, 10.14], [-6.59, 2.06, 11.51], [-6.59, 6.19, 11.51], [-4.39, 0.0, 12.77], [-4.39, 4.13, 12.77], [-6.59, 6.19, 14.04], [-6.59, 2.06, 14.04], [-8.79, 2.06, 15.31], [-8.79, 6.19, 15.31], [-6.59, 0.0, 16.58], [-6.59, 4.13, 16.58], [-4.39, 6.19, 17.85], [-4.39, 2.06, 17.85], [-6.59, 2.06, 19.12], [-6.59, 6.19, 19.12], [-4.39, 0.0, 20.38], [-4.39, 4.13, 20.38], [-6.59, 6.19, 21.65], [-6.59, 2.06, 21.65], [-8.79, 2.06, 22.92], [-8.79, 6.19, 22.92], [-6.59, 0.0, 24.19], [-6.59, 4.13, 24.19], [-4.4, 6.24, 25.45], [-4.39, 2.06, 25.46], [-6.59, 2.06, 26.7], [-6.59, 6.2, 26.78], [-8.78, 8.18, 27.88], [-0.06, 4.14, 28.07], [-6.58, 2.07, 29.22], [-8.53, 1.28, 30.63], [-4.81, 2.9, 45.11], [-7.44, 3.72, 43.17], [-4.81, 2.9, 41.25], [-7.45, 3.72, 39.38], [-4.81, 2.9, 37.48], [-7.4, 3.72, 35.59], [-4.81, 2.83, 33.62], [-7.2, 3.81, 31.64], [-1.29, 4.55, 45.11], [-3.93, 5.37, 43.17], [-1.29, 4.55, 41.25], [-3.93, 5.37, 39.38], [-1.29, 4.55, 37.48], [-3.91, 5.34, 35.57], [-1.2, 4.47, 33.76], [-3.88, 5.47, 31.91], [-3.05, 7.85, 45.11], [-5.69, 0.42, 43.17], [-3.05, 7.85, 41.25], [-5.69, 0.42, 39.38], [-3.05, 7.85, 37.48], [-5.74, 0.43, 35.59], [-3.15, 7.92, 33.76], [-5.92, 0.34, 31.64], [-8.32, 1.25, 45.11], [-2.17, 2.07, 43.17], [-8.32, 1.25, 41.25], [-2.17, 2.07, 39.38], [-8.33, 1.25, 37.48], [-2.17, 2.07, 35.64], [-8.32, 1.33, 33.63], [-2.18, 2.06, 31.87], [-6.56, 6.2, 45.11], [-0.41, 7.02, 43.17], [-6.56, 6.2, 41.25], [-0.42, 7.02, 39.38], [-6.57, 6.2, 37.48], [-0.44, 7.05, 35.56], [-6.55, 6.2, 33.74], [-0.46, 6.93, 31.93]], "relaxed_positions_A": [[-2.2, 6.19, 6.73], [-4.39, 6.18, 7.72], [-2.19, 0.01, 9.05], [-2.2, 4.12, 9.04], [-0.0, 6.19, 10.25], [-0.0, 2.06, 10.14], [-2.19, 2.06, 11.51], [-2.2, 6.19, 11.51], [0.0, 0.0, 12.77], [0.0, 4.13, 12.77], [-2.2, 6.19, 14.04], [-2.2, 2.06, 14.04], [-4.39, 2.06, 15.31], [-4.39, 6.19, 15.31], [-2.2, 0.0, 16.58], [-2.2, 4.13, 16.58], [0.0, 6.19, 17.85], [0.0, 2.06, 17.85], [-2.2, 2.06, 19.12], [-2.2, 6.19, 19.12], [0.0, 0.0, 20.38], [0.0, 4.13, 20.38], [-2.2, 6.19, 21.65], [-2.2, 2.06, 21.65], [-4.39, 2.06, 22.92], [-4.39, 6.19, 22.92], [-2.2, 0.0, 24.19], [-2.2, 4.13, 24.19], [-8.79, 6.14, 25.45], [-8.79, 2.07, 25.46], [-2.2, 2.07, 26.71], [-2.2, 6.19, 26.77], [-4.34, 8.25, 28.07], [-4.4, 4.21, 27.85], [-2.19, 2.07, 29.21], [-4.57, 2.84, 30.61], [-6.59, 6.19, 6.73], [-8.79, 6.18, 7.72], [-6.59, 0.01, 9.05], [-6.59, 4.12, 9.04], [-4.4, 6.19, 10.25], [-4.39, 2.06, 10.14], [-6.59, 2.06, 11.51], [-6.59, 6.19, 11.51], [-4.39, 0.0, 12.77], [-4.39, 4.13, 12.77], [-6.59, 6.19, 14.04], [-6.59, 2.06, 14.04], [-8.79, 2.06, 15.31], [-8.79, 6.19, 15.31], [-6.59, 0.0, 16.58], [-6.59, 4.13, 16.58], [-4.39, 6.19, 17.85], [-4.39, 2.06, 17.85], [-6.59, 2.06, 19.12], [-6.59, 6.19, 19.12], [-4.39, 0.0, 20.38], [-4.39, 4.13, 20.38], [-6.59, 6.19, 21.65], [-6.59, 2.06, 21.65], [-8.79, 2.06, 22.92], [-8.79, 6.19, 22.92], [-6.59, 0.0, 24.19], [-6.59, 4.13, 24.19], [-4.39, 6.24, 25.44], [-4.39, 2.06, 25.46], [-6.59, 2.06, 26.72], [-6.59, 6.19, 26.76], [-8.78, 8.17, 27.86], [-0.06, 4.14, 28.07], [-6.58, 2.08, 29.25], [-8.56, 1.29, 30.61], [-4.8, 2.89, 45.11], [-7.44, 3.71, 43.17], [-4.81, 2.89, 41.26], [-7.44, 3.72, 39.39], [-4.81, 2.89, 37.49], [-7.39, 3.73, 35.59], [-4.81, 2.82, 33.67], [-7.2, 3.8, 31.68], [-1.29, 4.54, 45.11], [-3.93, 5.36, 43.17], [-1.29, 4.54, 41.26], [-3.93, 5.37, 39.39], [-1.29, 4.54, 37.49], [-3.9, 5.34, 35.58], [-1.19, 4.47, 33.78], [-3.85, 5.41, 31.98], [-3.05, 7.84, 45.11], [-5.69, 0.41, 43.17], [-3.05, 7.84, 41.26], [-5.69, 0.42, 39.39], [-3.05, 7.84, 37.49], [-5.74, 0.41, 35.59], [-3.16, 7.91, 33.78], [-5.94, 0.34, 31.68], [-8.32, 1.24, 45.11], [-2.17, 2.06, 43.17], [-8.32, 1.24, 41.26], [-2.17, 2.07, 39.39], [-8.32, 1.24, 37.49], [-2.17, 2.07, 35.66], [-8.32, 1.32, 33.67], [-2.17, 2.06, 31.88], [-6.56, 6.19, 45.11], [-0.41, 7.02, 43.17], [-6.56, 6.19, 41.26], [-0.41, 7.02, 39.39], [-6.57, 6.19, 37.49], [-0.44, 7.04, 35.58], [-6.56, 6.19, 33.75], [-0.49, 6.97, 31.99]], "largest_force_eV_per_A": 0.014}, "notes_on_the_results": {"warnings": ["The Fermi level has reached r²SCAN's own valence band, whose carriers hold it back, so the barriers are less sure. The edges are read just behind the relaxed atoms."]}, "run_times": ["structure search with the learned potential PET-MAD and D3 (112 atoms): 141 s on 16 vCPUs (AMD EPYC).", "r²SCAN+rVV10 potentials and edges of a bulk crystal in our DFT code (6 atoms): 4 s on 16 vCPUs (AMD EPYC).", "HSE06 band edges of a bulk crystal in our DFT code (6 atoms): 20 s on 16 vCPUs (Intel Xeon).", "r²SCAN+rVV10 relaxation of a slab in our DFT code, 5 runs (40 to 112 atoms): 18 to 218 s each on 16 vCPUs (AMD EPYC, Intel Xeon).", "r²SCAN+rVV10 single point of a slab in our DFT code, 5 runs (40 to 112 atoms): 16 to 262 s each on 16 vCPUs (AMD EPYC, Intel Xeon)."]}